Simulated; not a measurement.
{"material": "P4/mmm MnPt(110) on Fd-3m La₂Zr₂O₇(110)", "family": "metals on semiconductors and insulators", "design": {"substrate": "La2Zr2O7", "film": "MnPt", "fit": 1}, "method": "One abrupt interface between two stoichiometric slabs in vacuum, at 0 K, with the film strained to the substrate. Indices are on the axes of each space group's standard setting. Each crystal was relaxed beforehand in r²SCAN+rVV10 in VASP. The learned potential PET-MAD ranked its faces and endings, and with D3 chose the arrangement, and but for magnetic metals and some other magnets set the film's thinning and inner displacements and each slab's far face, which DFT holds as they are. r²SCAN+rVV10 in our DFT code (PAW, 480 eV, dipole correction) relaxed up to 6 Å on each side of the interface, and the same atoms of each slab alone, for up to three pairs of endings. The values are those of the pair with the highest work of separation less the cost of its two cuts, which is the potential's less what the bare slabs gain in DFT. Band edges are those of the unstrained bulk crystals in HSE06, plus any spin–orbit shift from r²SCAN in VASP, lined up by the atoms' potentials in each slab's middle, and followed to the interface along any field there.", "check_against_measurements": {"summary": "The barriers were compared with published measurements on 249 pairs, whatever face was measured and with a pair's two barriers related by its measured gap, and were 0.45 eV off for electrons and 0.53 for holes (root mean square), with the largest misses on wide gaps. Their differences between two substrates under one metal beat predicting none, though for electrons only narrowly without the gaps of over 5 eV, but those between two metals on one substrate didn't: they were 0.44 eV off against 0.38, though 70% of those measured at 0.2 eV or more had the right sign. The works were compared with those of 62 pairs, mostly from liquid drops on ceramics or glass and then raised by 28% (the median by which the solid metals' calculated surface energies exceed their liquids' measured surface tensions), and were 0.76 J/m² too high on average, most of all on nitrides, SiC and diamond, and their differences were worse than predicting none (1.04 against 0.54 J/m²). The dipole is unchecked. Where two metals' barriers were calculated to differ by 0.65 eV or more, the measured difference was typically a third of that, so a ranking of metals is the calculation's, and may not hold in real contacts. The 25 electron barriers that were calculated at 0.6 eV or less, with 1.5 eV or more for holes, were 0.5 eV too low on average. About a fifth of the library was added after this comparison: most of its magnets, ordered alloys and semimetals, every crystal of over 24 atoms, and those with Pr, Nd or a noble gas. Eleven electron barriers with those metals, seven of them Cr's, were then 0.77 eV off, or 0.43 without Cr on BN, which was 2.2 eV too low. Three more were stopped unfinished.", "properties": {"electron barrier": {"bar": "missed, with an error in a change of substrate of 0.63 eV, against a bar of 0.40 and 1.31 for predicting no change", "least_change_taken_as_resolved": "0.65 eV"}, "hole barrier": {"bar": "missed, with an error in a change of substrate of 0.80 eV, against a bar of 0.40 and 1.71 for predicting no change", "least_change_taken_as_resolved": "0.8 eV"}}, "failed": {"a barrier's change between two metals on one substrate": "an error of 0.44 eV, against a bar of 0.40 and 0.38 for predicting no change", "work of separation": "an error in a change of 1.04 J/m², against a bar of 0.45 and 0.54 for predicting no change"}}, "known_limit": "Against measurements of liquid metals on crystals with a gap, this method's works of separation did worse than predicting no change. They are those of ideal, clean faces, and can be many times the measured ones, above all on diamond, SiC and nitrides. Our DFT code often warns that a k-mesh, which is shifted off Γ, lacks the crystal's symmetry. For 107 bulk crystals with that warning, the HSE06 gaps were within 0.1 eV of VASP's. Its effect on the slabs is untested.", "warnings": ["r²SCAN often makes a magnetic metal's moments too large, as it may MnPt's.", "Nothing tests how far the two crystals would react in time, or whether this interface could be grown. Other faces, endings or oxygen contents can give very different values."], "caution": "Some of these results are doubtful; see the notes after them.", "substrate": {"formula": "La2Zr2O7", "space_group": "Fd-3m", "lattice_lengths_A": [10.784, 10.784, 10.784], "face": "(110)", "cells_in_the_ending": 1, "outer_planes_before_relaxing": "O₂, LaZr at 0.3 Å, O₂ at 0.7 Å, La₂Zr₂O₆ at 2.2 Å (the cut goes through a plane of O₄, and leaves it partly filled, with O₂)", "on_the_relaxed_bare_face": "each element's outermost atom lies at a depth of 0.0 Å for O, 0.2 Å for La and 0.3 Å for Zr", "hse06_gap_eV": 5.55, "r2scan_rvv10_gap_without_spin_orbit_coupling_eV": 4.49, "spin_orbit_coupling_included": true, "bare_ionisation_energy_eV": 6.65, "bare_electron_affinity_eV": 1.1}, "film": {"formula": "MnPt", "space_group": "P4/mmm", "lattice_lengths_A": [2.826, 2.826, 3.649], "face": "(110)", "cells_in_the_ending": 1, "outer_planes_before_relaxing": "MnPt, MnPt at 2.0 Å", "on_the_relaxed_bare_face": "each element's outermost atom lies at a depth of 0.0 Å for Mn and 0.2 Å for Pt", "note": "The lattice lengths are the unstrained crystal's, and the bare levels the strained film's.", "bare_work_function_eV": 4.73}, "fit": "6 cells of MnPt(110) on 1 of La₂Zr₂O₇(110), with [1-10] along [1-10], in 82.2 Å² and 182 atoms; the film is strained by −1.5% and −4.6% in the plane and +3.3% along its normal", "values": {"electron_barrier_eV": 1.96, "hole_barrier_eV": 3.59, "work_of_separation_J_per_m2": 1.26, "shortest_distance_across_A": 1.95, "interface_dipole_eV": 1.67}, "standard_errors": {}, "definitions": {"electron_barrier_eV": "The substrate's conduction edge less the Fermi level.", "hole_barrier_eV": "The Fermi level less the substrate's valence edge.", "work_of_separation_J_per_m2": "The energy to part the interface into two relaxed slabs, with the film still strained.", "shortest_distance_across_A": "The shortest distance between an atom of the substrate and one of the film.", "interface_dipole_eV": "How far joining raises the film's levels against the substrate's, from where a common vacuum level puts them."}, "search": ["the learned potential PET-MAD, with D3's dispersion, relaxed 32 placings, and has a work of separation of 1.26 J/m² for this one", "La₂Zr₂O₇ ends, before relaxing and in one cell of its face, in O₂, LaZr at 0.3 Å, O₂ at 0.7 Å, La₂Zr₂O₆ at 2.2 Å (the cut goes through a plane of O₄, and leaves it partly filled, with O₂)", "MnPt ends, before relaxing and in one cell of its face, in MnPt, MnPt at 2.0 Å", "MnPt's (110) is (100) on the fcc-like axes that are often used for it", "the potential has no spin, and was given V in place of Mn", "in the search, magnetic MnPt kept its bulk's structure throughout"], "other_endings": [], "bonding": "shortest distance across 1.95 Å (Mn–O, the film's atom first); contacts within 1.17 times their covalent radii and 0.7 Å of both atoms' shortest: Mn–O 4.9 per nm² at 1.95–2.07 Å, Pt–Zr 1.2 per nm² at 2.65 Å, Pt–La 1.2 per nm² at 2.71 Å", "magnetism": ["bulk MnPt is antiferromagnetic, with 4.0 µB on Mn, which came lowest from 6 collinear starts in VASP's r²SCAN before it was relaxed, by 72 meV for each magnetic atom; longer and non-collinear orders weren't tried, and the real crystal's may differ", "in our DFT code's spheres, which differ from VASP's, its magnetic atoms nearest the interface have 3.5 to 4.2 µB on Mn, against 4.2 µB on Mn at the bare face; inside the slab they have 4.0 µB on Mn", "MnPt's cells are counted as magnetic ones, and its slab's moments needn't cancel", "with spins started as in the bulk, the joined cell has −1.5 µB, and its parts −0.2"], "moments_of_the_structures_atoms_bohr_magnetons": [0.0, 0.0, 0.0, 0.0, -0.0, -0.0, -0.0, -0.0, 0.0, 0.0, -0.0, 0.0, 0.0, -0.0, -0.0, 0.0, -0.0, -0.0, -0.0, -0.0, 0.0, 0.0, 0.0, 0.0, -0.0, 0.0, 0.0, -0.0, 0.0, 0.0, 0.0, 0.0, -0.0, -0.0, -0.0, -0.0, 0.0, -0.0, -0.0, -0.0, -0.0, -0.0, 0.0, -0.0, -0.0, -0.0, 0.0, -0.0, -0.0, 0.0, 0.0, 0.0, 0.0, 0.0, -0.0, 0.0, -0.0, -0.0, -0.0, -0.0, -0.0, 0.0, 0.0, -0.0, -0.0, -0.0, -0.0, -0.0, -0.0, -0.0, -0.0, -0.0, 0.0, 0.0, -0.0, -0.0, 0.0, -0.0, -0.0, 0.0, -0.0, -0.0, -0.0, -0.0, -0.0, -0.0, -0.0, 0.0, 0.0, -0.0, 0.0, 0.0, 0.0, 0.0, 0.0, 0.0, 0.0, 0.0, -0.0, 0.0, -0.0, -0.0, -0.01, -0.0, 0.01, 0.01, -0.02, -0.02, 0.02, 0.02, -0.09, -4.14, 3.98, 0.03, -0.06, -3.95, 3.92, 0.02, -0.1, -3.87, 3.72, 0.07, -0.09, -4.14, 3.98, 0.03, -0.07, -3.95, 3.92, 0.02, -0.1, -3.95, 3.72, 0.06, -0.09, -4.14, 3.98, 0.03, -0.06, -3.96, 3.94, 0.06, -0.08, -3.97, 4.16, 0.04, -0.09, -4.14, 3.98, 0.04, -0.06, -3.96, 3.94, 0.02, -0.08, -3.92, 4.16, 0.02, -0.09, -4.14, 3.97, 0.04, -0.06, -3.96, 3.94, 0.01, -0.09, -3.96, 3.53, 0.02, -0.09, -4.14, 3.97, 0.03, -0.06, -3.96, 3.94, 0.05, -0.09, -3.95, 3.54, 0.09], "structure": {"cell_A": [[7.625, 0.0, 0.0], [0.0, 10.784, 0.0], [0.0, 0.0, 44.8]], "symbols": "O O La Zr O O La La Zr Zr O O O O O O O O O O La La Zr Zr O O O O La La Zr Zr O O O O O O O O O O La La Zr Zr O O O O La La Zr Zr O O O O O O O O O O La La Zr Zr O O O O La La Zr Zr O O O O O O O O O O La La Zr Zr O O O O La La Zr Zr O O O O O O O O La Zr O O Pt Mn Mn Pt Pt Mn Mn Pt Pt Mn Mn Pt Pt Mn Mn Pt Pt Mn Mn Pt Pt Mn Mn Pt Pt Mn Mn Pt Pt Mn Mn Pt Pt Mn Mn Pt Pt Mn Mn Pt Pt Mn Mn Pt Pt Mn Mn Pt Pt Mn Mn Pt Pt Mn Mn Pt Pt Mn Mn Pt Pt Mn Mn Pt Pt Mn Mn Pt Pt Mn Mn Pt", "substrate_atoms": 110, "positions_from_the_learned_potential_A": [[5.93, 8.13, 6.59], [1.7, 8.14, 6.58], [3.81, 9.62, 6.81], [7.62, 9.26, 6.91], [1.49, 0.01, 7.13], [6.13, 0.01, 7.13], [1.93, 6.74, 8.59], [5.7, 6.74, 8.58], [1.81, 1.2, 8.75], [5.82, 1.2, 8.75], [3.81, 8.34, 8.62], [0.0, 5.55, 8.73], [0.0, 2.13, 8.67], [3.81, 0.68, 8.45], [0.0, 8.57, 8.74], [3.81, 5.23, 8.66], [1.6, 10.75, 10.27], [2.25, 2.71, 10.13], [5.37, 2.71, 10.12], [6.03, 10.75, 10.27], [7.62, 4.05, 10.43], [3.81, 9.31, 10.66], [7.62, 9.36, 10.65], [3.81, 4.12, 10.43], [6.03, 8.11, 10.91], [5.38, 5.39, 10.94], [2.24, 5.39, 10.94], [1.6, 8.11, 10.91], [5.72, 1.35, 12.47], [1.91, 1.35, 12.47], [5.72, 6.74, 12.47], [1.91, 6.74, 12.47], [0.0, 2.7, 12.47], [3.81, 0.0, 12.47], [3.81, 7.63, 12.47], [0.0, 5.85, 12.47], [3.81, 3.16, 12.47], [0.0, 10.32, 12.47], [5.39, 5.39, 14.05], [6.05, 8.09, 14.05], [1.58, 8.09, 14.05], [2.23, 5.39, 14.05], [3.81, 9.44, 14.38], [0.0, 4.04, 14.38], [3.81, 4.04, 14.38], [0.0, 9.44, 14.38], [2.23, 2.7, 14.7], [1.58, 0.0, 14.7], [6.05, 0.0, 14.7], [5.39, 2.7, 14.7], [1.91, 6.74, 16.28], [5.72, 6.74, 16.28], [1.91, 1.35, 16.28], [5.72, 1.35, 16.28], [3.81, 8.09, 16.28], [0.0, 5.39, 16.28], [0.0, 2.23, 16.28], [3.81, 0.46, 16.28], [0.0, 8.55, 16.28], [3.81, 4.93, 16.28], [1.58, 0.0, 17.86], [2.23, 2.7, 17.86], [5.39, 2.7, 17.86], [6.05, 0.0, 17.86], [0.0, 4.04, 18.19], [3.81, 9.44, 18.19], [0.0, 9.44, 18.19], [3.81, 4.04, 18.19], [6.05, 8.09, 18.52], [5.39, 5.39, 18.52], [2.23, 5.39, 18.52], [1.58, 8.09, 18.52], [5.72, 1.35, 20.1], [1.91, 1.35, 20.1], [5.72, 6.74, 20.1], [1.91, 6.74, 20.1], [0.0, 2.7, 20.1], [3.81, 0.0, 20.1], [3.81, 7.63, 20.1], [0.0, 5.85, 20.1], [3.81, 3.16, 20.1], [0.0, 10.32, 20.1], [5.35, 5.47, 21.69], [6.04, 8.24, 21.48], [1.58, 8.24, 21.48], [2.27, 5.47, 21.7], [3.81, 9.14, 21.88], [7.62, 4.19, 22.04], [3.81, 4.15, 22.08], [7.63, 9.37, 21.96], [2.16, 2.78, 22.29], [1.6, 0.02, 22.49], [6.03, 0.02, 22.49], [5.46, 2.79, 22.29], [1.99, 6.4, 24.48], [5.64, 6.4, 24.48], [1.82, 1.47, 23.81], [5.81, 1.48, 23.81], [3.81, 7.91, 23.88], [0.0, 5.48, 23.92], [0.0, 2.34, 23.97], [3.81, 1.25, 24.22], [7.62, 8.45, 23.84], [3.81, 4.88, 24.01], [1.58, 0.18, 25.47], [6.04, 0.18, 25.47], [3.81, 9.79, 25.32], [7.62, 9.61, 25.48], [5.86, 8.19, 26.07], [1.76, 8.19, 26.07], [1.91, 2.5, 38.22], [3.81, 0.71, 38.22], [1.91, 0.71, 36.15], [3.81, 2.5, 36.15], [1.91, 2.5, 34.09], [3.81, 0.71, 34.09], [1.91, 0.71, 32.03], [3.81, 2.5, 32.03], [1.91, 2.5, 29.96], [3.81, 0.71, 29.96], [1.91, 0.71, 27.9], [3.81, 2.5, 27.9], [5.72, 2.5, 38.22], [7.62, 0.71, 38.22], [5.72, 0.71, 36.15], [7.62, 2.5, 36.15], [5.72, 2.5, 34.09], [7.62, 0.71, 34.09], [5.72, 0.71, 32.03], [7.62, 2.5, 32.03], [5.72, 2.5, 29.96], [7.62, 0.71, 29.96], [5.72, 0.71, 27.9], [7.62, 2.5, 27.9], [1.91, 6.1, 38.22], [3.81, 4.3, 38.22], [1.91, 4.3, 36.15], [3.81, 6.1, 36.15], [1.91, 6.1, 34.09], [3.81, 4.3, 34.09], [1.91, 4.3, 32.03], [3.81, 6.1, 32.03], [1.91, 6.1, 29.96], [3.81, 4.3, 29.96], [1.91, 4.3, 27.9], [3.81, 6.1, 27.9], [5.72, 6.1, 38.22], [7.62, 4.3, 38.22], [5.72, 4.3, 36.15], [7.62, 6.1, 36.15], [5.72, 6.1, 34.09], [7.62, 4.3, 34.09], [5.72, 4.3, 32.03], [7.62, 6.1, 32.03], [5.72, 6.1, 29.96], [7.62, 4.3, 29.96], [5.72, 4.3, 27.9], [7.62, 6.1, 27.9], [1.91, 9.69, 38.22], [3.81, 7.9, 38.22], [1.91, 7.9, 36.15], [3.81, 9.69, 36.15], [1.91, 9.69, 34.09], [3.81, 7.9, 34.09], [1.91, 7.9, 32.03], [3.81, 9.69, 32.03], [1.91, 9.69, 29.96], [3.81, 7.9, 29.96], [1.91, 7.9, 27.9], [3.81, 9.69, 27.9], [5.72, 9.69, 38.22], [7.62, 7.9, 38.22], [5.72, 7.9, 36.15], [7.62, 9.69, 36.15], [5.72, 9.69, 34.09], [7.62, 7.9, 34.09], [5.72, 7.9, 32.03], [7.62, 9.69, 32.03], [5.72, 9.69, 29.96], [7.62, 7.9, 29.96], [5.72, 7.9, 27.9], [7.62, 9.69, 27.9]], "relaxed_positions_A": [[5.93, 8.13, 6.59], [1.7, 8.14, 6.58], [3.81, 9.62, 6.81], [7.62, 9.26, 6.91], [1.49, 0.01, 7.13], [6.13, 0.01, 7.13], [1.93, 6.74, 8.59], [5.7, 6.74, 8.58], [1.81, 1.2, 8.75], [5.82, 1.2, 8.75], [3.81, 8.34, 8.62], [0.0, 5.55, 8.73], [0.0, 2.13, 8.67], [3.81, 0.68, 8.45], [0.0, 8.57, 8.74], [3.81, 5.23, 8.66], [1.6, 10.75, 10.27], [2.25, 2.71, 10.13], [5.37, 2.71, 10.12], [6.03, 10.75, 10.27], [7.62, 4.05, 10.43], [3.81, 9.31, 10.66], [7.62, 9.36, 10.65], [3.81, 4.12, 10.43], [6.03, 8.11, 10.91], [5.38, 5.39, 10.94], [2.24, 5.39, 10.94], [1.6, 8.11, 10.91], [5.72, 1.35, 12.47], [1.91, 1.35, 12.47], [5.72, 6.74, 12.47], [1.91, 6.74, 12.47], [0.0, 2.7, 12.47], [3.81, 0.0, 12.47], [3.81, 7.63, 12.47], [0.0, 5.85, 12.47], [3.81, 3.16, 12.47], [0.0, 10.32, 12.47], [5.39, 5.39, 14.05], [6.05, 8.09, 14.05], [1.58, 8.09, 14.05], [2.23, 5.39, 14.05], [3.81, 9.44, 14.38], [0.0, 4.04, 14.38], [3.81, 4.04, 14.38], [0.0, 9.44, 14.38], [2.23, 2.7, 14.7], [1.58, 0.0, 14.7], [6.05, 0.0, 14.7], [5.39, 2.7, 14.7], [1.91, 6.74, 16.28], [5.72, 6.74, 16.28], [1.91, 1.35, 16.28], [5.72, 1.35, 16.28], [3.81, 8.09, 16.28], [0.0, 5.39, 16.28], [0.0, 2.23, 16.28], [3.81, 0.46, 16.28], [0.0, 8.55, 16.28], [3.81, 4.93, 16.28], [1.58, 0.0, 17.86], [2.23, 2.7, 17.86], [5.39, 2.7, 17.86], [6.05, 0.0, 17.86], [0.0, 4.04, 18.19], [3.81, 9.44, 18.19], [0.0, 9.44, 18.19], [3.81, 4.04, 18.19], [6.05, 8.09, 18.52], [5.39, 5.39, 18.52], [2.23, 5.39, 18.52], [1.58, 8.09, 18.52], [5.72, 1.35, 20.1], [1.91, 1.35, 20.1], [5.72, 6.74, 20.1], [1.91, 6.74, 20.1], [0.0, 2.7, 20.1], [3.81, 0.0, 20.1], [3.81, 7.63, 20.1], [0.0, 5.85, 20.1], [3.81, 3.16, 20.1], [0.0, 10.32, 20.1], [5.39, 5.39, 21.65], [6.04, 8.11, 21.65], [1.59, 8.11, 21.65], [2.23, 5.39, 21.65], [3.81, 9.3, 21.93], [7.63, 4.08, 22.1], [3.81, 4.13, 22.1], [7.63, 9.35, 21.96], [2.25, 2.72, 22.41], [1.59, -0.02, 22.35], [6.04, -0.02, 22.35], [5.38, 2.72, 22.41], [1.95, 6.65, 24.04], [5.68, 6.65, 24.04], [1.84, 1.29, 23.8], [5.79, 1.29, 23.8], [3.81, 8.17, 23.88], [0.0, 5.5, 23.85], [-0.0, 2.14, 23.86], [3.81, 0.64, 24.0], [7.63, 8.61, 23.88], [3.81, 5.13, 23.9], [1.51, 0.16, 25.56], [6.11, 0.16, 25.56], [3.81, 9.64, 25.68], [7.63, 9.38, 25.75], [5.91, 8.15, 25.96], [1.72, 8.15, 25.96], [1.91, 2.44, 38.45], [3.81, 0.65, 38.45], [1.91, 0.65, 36.39], [3.81, 2.44, 36.39], [1.91, 2.44, 34.32], [3.81, 0.65, 34.32], [1.9, 0.65, 32.25], [3.81, 2.45, 32.28], [1.92, 2.45, 30.2], [3.81, 0.67, 30.31], [1.68, 0.77, 27.53], [3.81, 2.16, 28.18], [5.72, 2.44, 38.45], [7.63, 0.65, 38.45], [5.72, 0.65, 36.39], [7.63, 2.44, 36.39], [5.72, 2.44, 34.32], [7.63, 0.65, 34.32], [5.73, 0.65, 32.25], [7.63, 2.45, 32.28], [5.71, 2.45, 30.2], [7.62, 0.71, 30.17], [5.95, 0.77, 27.53], [7.62, 2.62, 28.24], [1.91, 6.04, 38.45], [3.81, 4.24, 38.45], [1.91, 4.24, 36.39], [3.81, 6.04, 36.39], [1.91, 6.04, 34.32], [3.81, 4.24, 34.32], [1.91, 4.24, 32.23], [3.81, 6.04, 32.24], [1.92, 6.04, 30.17], [3.81, 4.21, 30.1], [2.09, 4.12, 27.89], [3.81, 6.05, 28.17], [5.72, 6.04, 38.45], [7.63, 4.24, 38.45], [5.72, 4.24, 36.39], [7.63, 6.04, 36.39], [5.72, 6.04, 34.32], [7.63, 4.24, 34.32], [5.71, 4.24, 32.23], [7.63, 6.04, 32.27], [5.7, 6.04, 30.17], [7.63, 4.25, 30.24], [5.54, 4.12, 27.89], [7.63, 5.82, 28.23], [1.91, 9.63, 38.45], [3.81, 7.84, 38.45], [1.91, 7.84, 36.39], [3.81, 9.63, 36.39], [1.91, 9.63, 34.32], [3.81, 7.84, 34.32], [1.91, 7.83, 32.23], [3.81, 9.62, 32.3], [1.9, 9.63, 30.26], [3.81, 7.84, 30.11], [1.85, 7.81, 27.89], [3.81, 9.84, 28.38], [5.72, 9.63, 38.45], [7.63, 7.84, 38.45], [5.72, 7.84, 36.39], [7.63, 9.63, 36.39], [5.72, 9.63, 34.32], [7.63, 7.84, 34.32], [5.72, 7.83, 32.23], [7.63, 9.62, 32.27], [5.73, 9.63, 30.26], [7.62, 7.77, 30.15], [5.77, 7.81, 27.88], [7.62, 9.66, 28.38]], "largest_force_eV_per_A": 0.072}, "notes_on_the_results": {"warnings": ["La₂Zr₂O₇'s bare levels, and so the dipole, are those of its partly filled plane, and may be far from a real surface's. So may the line-up, where the crystals hardly bond."]}, "run_times": ["structure search with the learned potential PET-MAD and D3 (182 atoms): 295 s on 16 vCPUs (Intel Xeon).", "r²SCAN+rVV10 potentials and edges of a bulk crystal in our DFT code (22 atoms): 9 s on 16 vCPUs (AMD EPYC).", "HSE06 band edges of a bulk crystal in our DFT code (22 atoms): 13 s on 60 vCPUs (AMD EPYC).", "r²SCAN+rVV10 relaxation of a slab in our DFT code, 4 runs (72 to 182 atoms): 69 to 3,654 s each on 16 vCPUs (AMD EPYC).", "r²SCAN+rVV10 single point of a slab in our DFT code (182 atoms): 513 s on 60 vCPUs (AMD EPYC).", "r²SCAN+rVV10 single point of a slab in our DFT code, 2 runs (72 to 110 atoms): 107 to 171 s each on 16 vCPUs (AMD EPYC)."]}